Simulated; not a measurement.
{"material": "Fm-3m Co₂MnSi(211) on Pnma SrCaSi(001)", "family": "metals on semiconductors and insulators", "design": {"substrate": "SrCaSi", "film": "Co2MnSi", "fit": 1}, "method": "One abrupt interface between two stoichiometric slabs in vacuum, at 0 K, with the film strained to the substrate. Indices are on the axes of each space group's standard setting. Each crystal was relaxed beforehand in r²SCAN+rVV10 in VASP. The learned potential PET-MAD ranked its faces and endings, and with D3 chose the arrangement, and but for magnetic metals and some other magnets set the film's thinning and inner displacements and each slab's far face, which DFT holds as they are. r²SCAN+rVV10 in our DFT code (PAW, 480 eV, dipole correction) relaxed up to 6 Å on each side of the interface, and the same atoms of each slab alone, for up to three pairs of endings. The values are those of the pair with the highest work of separation less the cost of its two cuts, which is the potential's less what the bare slabs gain in DFT. Band edges are those of the unstrained bulk crystals in HSE06, plus any spin–orbit shift from r²SCAN in VASP, lined up by the atoms' potentials in each slab's middle, and followed to the interface along any field there.", "check_against_measurements": {"summary": "The barriers were compared with published measurements on 249 pairs, whatever face was measured and with a pair's two barriers related by its measured gap, and were 0.45 eV off for electrons and 0.53 for holes (root mean square), with the largest misses on wide gaps. Their differences between two substrates under one metal beat predicting none, though for electrons only narrowly without the gaps of over 5 eV, but those between two metals on one substrate didn't: they were 0.44 eV off against 0.38, though 70% of those measured at 0.2 eV or more had the right sign. The works were compared with those of 62 pairs, mostly from liquid drops on ceramics or glass and then raised by 28% (the median by which the solid metals' calculated surface energies exceed their liquids' measured surface tensions), and were 0.76 J/m² too high on average, most of all on nitrides, SiC and diamond, and their differences were worse than predicting none (1.04 against 0.54 J/m²). The dipole is unchecked. Where two metals' barriers were calculated to differ by 0.65 eV or more, the measured difference was typically a third of that, so a ranking of metals is the calculation's, and may not hold in real contacts. The 25 electron barriers that were calculated at 0.6 eV or less, with 1.5 eV or more for holes, were 0.5 eV too low on average. About a fifth of the library was added after this comparison: most of its magnets, ordered alloys and semimetals, every crystal of over 24 atoms, and those with Pr, Nd or a noble gas. Eleven electron barriers with those metals, seven of them Cr's, were then 0.77 eV off, or 0.43 without Cr on BN, which was 2.2 eV too low. Three more were stopped unfinished.", "properties": {"electron barrier": {"bar": "missed, with an error in a change of substrate of 0.63 eV, against a bar of 0.40 and 1.31 for predicting no change", "least_change_taken_as_resolved": "0.65 eV"}, "hole barrier": {"bar": "missed, with an error in a change of substrate of 0.80 eV, against a bar of 0.40 and 1.71 for predicting no change", "least_change_taken_as_resolved": "0.8 eV"}}, "failed": {"a barrier's change between two metals on one substrate": "an error of 0.44 eV, against a bar of 0.40 and 0.38 for predicting no change", "work of separation": "an error in a change of 1.04 J/m², against a bar of 0.45 and 0.54 for predicting no change"}}, "known_limit": "Against measurements of liquid metals on crystals with a gap, this method's works of separation did worse than predicting no change. They are those of ideal, clean faces, and can be many times the measured ones, above all on diamond, SiC and nitrides.", "warnings": ["Nothing tests how far the two crystals would react in time, or whether this interface could be grown. Other faces, endings or oxygen contents can give very different values."], "substrate": {"formula": "SrCaSi", "space_group": "Pnma", "lattice_lengths_A": [8.066, 4.911, 9.105], "face": "(001)", "cells_in_the_ending": 1, "outer_planes_before_relaxing": "Sr, CaSi at 0.8 Å, CaSi at 2.5 Å", "on_the_relaxed_bare_face": "each element's outermost atom lies at a depth of 0.0 Å for Sr, 0.8 Å for Si and 0.8 Å for Ca", "hse06_gap_eV": 0.84, "r2scan_rvv10_gap_without_spin_orbit_coupling_eV": 0.67, "spin_orbit_coupling_included": true, "bare_ionisation_energy_eV": 2.72, "bare_electron_affinity_eV": 1.88}, "film": {"formula": "Co2MnSi", "space_group": "Fm-3m", "lattice_lengths_A": [5.573, 5.573, 5.573], "face": "(211)", "cells_in_the_ending": 1, "outer_planes_before_relaxing": "Co₂MnSi, Co₂MnSi at 1.1 Å, Co₂MnSi at 2.3 Å", "on_the_relaxed_bare_face": "each element's outermost atom lies at a depth of 0.0 Å for Mn, 0.1 Å for Co and 0.2 Å for Si", "note": "The lattice lengths are the unstrained crystal's, and the bare levels the strained film's.", "bare_work_function_eV": 4.31}, "fit": "2 cells of Co₂MnSi(211) on 2 of SrCaSi(001), with [01-1] along [100], in 79.2 Å² and 148 atoms; the film is strained by +2.3% and +1.8% in the plane and −2.2% along its normal", "values": {"electron_barrier_eV": 0.51, "hole_barrier_eV": 0.33, "work_of_separation_J_per_m2": 1.97, "shortest_distance_across_A": 2.31, "interface_dipole_eV": 1.91}, "standard_errors": {}, "definitions": {"electron_barrier_eV": "The substrate's conduction edge less the Fermi level.", "hole_barrier_eV": "The Fermi level less the substrate's valence edge.", "work_of_separation_J_per_m2": "The energy to part the interface into two relaxed slabs, with the film still strained.", "shortest_distance_across_A": "The shortest distance between an atom of the substrate and one of the film.", "interface_dipole_eV": "How far joining raises the film's levels against the substrate's, from where a common vacuum level puts them."}, "search": ["the learned potential PET-MAD, with D3's dispersion, relaxed 32 placings, and has a work of separation of 2.23 J/m² for this one", "SrCaSi ends, before relaxing and in one cell of its face, in Sr, CaSi at 0.8 Å, CaSi at 2.5 Å", "Co₂MnSi ends, before relaxing and in one cell of its face, in Co₂MnSi, Co₂MnSi at 1.1 Å, Co₂MnSi at 2.3 Å", "the potential has no spin, and was given Ni in place of Co", "in the search, ferromagnetic Co₂MnSi kept its bulk's structure throughout"], "other_endings": [], "bonding": "shortest distance across 2.31 Å (Co–Si, the film's atom first); contacts within 1.17 times their covalent radii and 0.7 Å of both atoms' shortest: Co–Si 2.5 per nm² at 2.31–2.46 Å, Mn–Si 1.3 per nm² at 2.52 Å, Si–Si 1.3 per nm² at 2.57 Å, Co–Ca 2.5 per nm² at 2.92–2.98 Å, Co–Sr 5.0 per nm² at 2.94–3.07 Å, Mn–Ca 2.5 per nm² at 3.00–3.42 Å, Mn–Sr 3.8 per nm² at 3.01–3.57 Å, Si–Ca 1.3 per nm² at 3.01 Å, Si–Sr 1.3 per nm² at 3.03 Å", "structure": {"cell_A": [[0.0, 8.066, 0.0], [-9.822, 0.0, 0.0], [0.0, 0.0, 48.0]], "symbols": "Sr Si Ca Ca Si Sr Sr Si Ca Ca Si Sr Sr Si Ca Ca Si Sr Sr Si Ca Ca Si Sr Sr Si Ca Ca Si Sr Sr Si Ca Ca Si Sr Sr Si Ca Ca Si Sr Sr Si Ca Ca Si Sr Sr Si Ca Ca Si Sr Sr Si Ca Ca Si Sr Co Co Mn Si Co Co Mn Si Co Co Mn Si Co Co Mn Si Co Co Mn Si Co Co Mn Si Co Co Mn Si Co Co Mn Si Co Co Mn Si Co Co Mn Si Co Co Mn Si Co Co Mn Si Co Co Mn Si Co Co Mn Si Co Co Mn Si Co Co Mn Si Co Co Mn Si Co Co Mn Si Co Co Mn Si Co Co Mn Si Co Co Mn Si Co Co Mn Si", "substrate_atoms": 60, "positions_from_the_learned_potential_A": [[-1.23, 3.73, 7.01], [-3.68, 1.97, 7.83], [-3.69, 7.08, 7.84], [-1.23, 1.13, 9.29], [-1.23, 6.14, 9.44], [-3.68, 3.94, 10.22], [-3.68, 7.95, 11.51], [-1.23, 2.15, 12.18], [-1.23, 5.22, 12.47], [-3.68, 2.84, 13.82], [-3.68, 5.91, 14.11], [-1.23, 0.17, 14.78], [-1.23, 4.21, 16.06], [-3.68, 1.88, 16.73], [-3.68, 6.87, 17.02], [-1.23, 1.19, 18.37], [-1.23, 6.19, 18.66], [-3.68, 3.86, 19.33], [-3.68, 7.89, 20.62], [-1.23, 2.15, 21.28], [-1.23, 5.22, 21.57], [-3.68, 2.84, 22.92], [-3.68, 5.91, 23.22], [-1.24, 0.18, 23.89], [-1.22, 4.15, 25.04], [-3.7, 1.82, 25.69], [-3.69, 7.04, 26.27], [-1.23, 1.05, 27.64], [-1.19, 6.13, 27.84], [-3.56, 4.08, 27.94], [-6.14, 3.73, 7.01], [-8.6, 1.97, 7.83], [-8.6, 7.08, 7.84], [-6.14, 1.13, 9.29], [-6.14, 6.14, 9.44], [-8.59, 3.94, 10.22], [-8.59, 7.95, 11.51], [-6.14, 2.15, 12.18], [-6.14, 5.22, 12.47], [-8.59, 2.84, 13.82], [-8.59, 5.91, 14.11], [-6.14, 0.17, 14.78], [-6.14, 4.21, 16.06], [-8.59, 1.88, 16.73], [-8.59, 6.87, 17.02], [-6.14, 1.19, 18.37], [-6.14, 6.19, 18.66], [-8.59, 3.86, 19.33], [-8.59, 7.89, 20.62], [-6.14, 2.15, 21.28], [-6.14, 5.22, 21.57], [-8.59, 2.84, 22.92], [-8.59, 5.91, 23.22], [-6.13, 0.17, 23.89], [-6.11, 4.14, 25.08], [-8.6, 1.79, 25.66], [-8.62, 6.98, 26.22], [-6.27, 1.02, 27.64], [-6.16, 6.06, 27.76], [-8.57, 4.05, 27.94], [-9.02, 6.37, 40.99], [-4.11, 6.37, 40.99], [-6.56, 6.37, 40.99], [-1.65, 2.33, 40.99], [-2.47, 0.32, 39.88], [-7.38, 0.32, 39.88], [-0.02, 0.32, 39.88], [-4.93, 0.32, 39.88], [-5.74, 6.37, 38.76], [-0.83, 2.33, 38.76], [-3.29, 6.37, 38.76], [-8.2, 6.37, 38.76], [-9.02, 0.32, 37.65], [-4.11, 0.32, 37.65], [-6.56, 0.32, 37.65], [-1.65, 0.32, 37.65], [-2.47, 6.37, 36.54], [-7.38, 6.37, 36.54], [-0.02, 6.37, 36.54], [-4.93, 6.37, 36.54], [-5.74, 0.32, 35.43], [-0.83, 0.32, 35.43], [-3.29, 0.32, 35.43], [-8.2, 0.32, 35.43], [-9.02, 6.37, 34.32], [-4.11, 6.37, 34.32], [-6.56, 6.37, 34.32], [-1.65, 6.37, 34.32], [-2.47, 0.32, 33.2], [-7.38, 0.32, 33.2], [-0.02, 0.32, 33.2], [-4.93, 0.32, 33.2], [-5.74, 6.37, 32.09], [-0.83, 6.37, 32.09], [-3.29, 6.37, 32.09], [-8.2, 6.37, 32.09], [-9.02, 0.32, 30.98], [-4.11, 0.32, 30.98], [-6.56, 0.32, 30.98], [-1.65, 0.32, 30.98], [-2.47, 6.37, 29.87], [-7.38, 6.37, 29.87], [-0.02, 6.37, 29.87], [-4.93, 6.37, 29.87], [-9.02, 2.33, 40.99], [-4.11, 2.33, 40.99], [-6.56, 2.33, 40.99], [-1.65, 6.37, 40.99], [-2.47, 4.35, 39.88], [-7.38, 4.35, 39.88], [-0.02, 4.35, 39.88], [-4.93, 4.35, 39.88], [-5.74, 2.33, 38.76], [-0.83, 6.37, 38.76], [-3.29, 2.33, 38.76], [-8.2, 2.33, 38.76], [-9.02, 4.35, 37.65], [-4.11, 4.35, 37.65], [-6.56, 4.35, 37.65], [-1.65, 4.35, 37.65], [-2.47, 2.33, 36.54], [-7.38, 2.33, 36.54], [-0.02, 2.33, 36.54], [-4.93, 2.33, 36.54], [-5.74, 4.35, 35.43], [-0.83, 4.35, 35.43], [-3.29, 4.35, 35.43], [-8.2, 4.35, 35.43], [-9.02, 2.33, 34.32], [-4.11, 2.33, 34.32], [-6.56, 2.33, 34.32], [-1.65, 2.33, 34.32], [-2.47, 4.35, 33.2], [-7.38, 4.35, 33.2], [-0.02, 4.35, 33.2], [-4.93, 4.35, 33.2], [-5.74, 2.33, 32.09], [-0.83, 2.33, 32.09], [-3.29, 2.33, 32.09], [-8.2, 2.33, 32.09], [-9.02, 4.35, 30.98], [-4.11, 4.35, 30.98], [-6.56, 4.35, 30.98], [-1.65, 4.35, 30.98], [-2.47, 2.33, 29.87], [-7.38, 2.33, 29.87], [-0.02, 2.33, 29.87], [-4.93, 2.33, 29.87]], "relaxed_positions_A": [[-1.23, 3.73, 7.01], [-3.68, 1.97, 7.83], [-3.69, 7.08, 7.84], [-1.23, 1.13, 9.29], [-1.23, 6.14, 9.44], [-3.68, 3.94, 10.22], [-3.68, 7.95, 11.51], [-1.23, 2.15, 12.18], [-1.23, 5.22, 12.47], [-3.68, 2.84, 13.82], [-3.68, 5.91, 14.11], [-1.23, 0.17, 14.78], [-1.23, 4.21, 16.06], [-3.68, 1.88, 16.73], [-3.68, 6.87, 17.02], [-1.23, 1.19, 18.37], [-1.23, 6.19, 18.66], [-3.68, 3.86, 19.33], [-3.68, 7.89, 20.62], [-1.23, 2.15, 21.28], [-1.23, 5.22, 21.57], [-3.68, 2.84, 22.92], [-3.68, 5.91, 23.22], [-1.24, 0.17, 23.9], [-1.23, 4.14, 25.06], [-3.7, 1.81, 25.72], [-3.7, 6.97, 26.18], [-1.3, 0.99, 27.68], [-1.29, 6.08, 27.65], [-3.64, 4.01, 28.0], [-6.14, 3.73, 7.01], [-8.6, 1.97, 7.83], [-8.6, 7.08, 7.84], [-6.14, 1.13, 9.29], [-6.14, 6.14, 9.44], [-8.59, 3.94, 10.22], [-8.59, 7.95, 11.51], [-6.14, 2.15, 12.18], [-6.14, 5.22, 12.47], [-8.59, 2.84, 13.82], [-8.59, 5.91, 14.11], [-6.14, 0.17, 14.78], [-6.14, 4.21, 16.06], [-8.59, 1.88, 16.73], [-8.59, 6.87, 17.02], [-6.14, 1.19, 18.37], [-6.14, 6.19, 18.66], [-8.59, 3.86, 19.33], [-8.59, 7.89, 20.62], [-6.14, 2.15, 21.28], [-6.14, 5.22, 21.57], [-8.59, 2.84, 22.92], [-8.59, 5.91, 23.22], [-6.14, 0.18, 23.88], [-6.12, 4.13, 25.07], [-8.6, 1.83, 25.75], [-8.62, 7.01, 26.25], [-6.12, 1.04, 27.68], [-6.13, 6.08, 27.74], [-8.56, 4.05, 28.0], [-9.03, 6.37, 41.09], [-4.12, 6.37, 41.09], [-6.57, 6.37, 41.09], [-1.66, 2.33, 41.09], [-2.48, 0.32, 39.98], [-7.39, 0.32, 39.98], [-0.02, 0.32, 39.98], [-4.94, 0.32, 39.98], [-5.75, 6.37, 38.86], [-0.84, 2.33, 38.86], [-3.3, 6.37, 38.86], [-8.21, 6.37, 38.86], [-9.03, 0.32, 37.75], [-4.12, 0.32, 37.75], [-6.57, 0.32, 37.75], [-1.66, 0.32, 37.75], [-2.48, 6.37, 36.64], [-7.39, 6.37, 36.64], [-0.02, 6.37, 36.64], [-4.94, 6.37, 36.64], [-5.75, 0.32, 35.53], [-0.84, 0.32, 35.53], [-3.3, 0.32, 35.53], [-8.21, 0.32, 35.53], [-9.0, 6.37, 34.37], [-4.09, 6.37, 34.39], [-6.55, 6.37, 34.39], [-1.63, 6.37, 34.38], [-2.45, 0.3, 33.28], [-7.35, 0.31, 33.28], [0.01, 0.3, 33.27], [-4.9, 0.31, 33.27], [-5.68, 6.35, 32.13], [-0.78, 6.36, 32.1], [-3.22, 6.37, 32.11], [-8.14, 6.36, 32.07], [-8.94, 0.32, 31.01], [-3.99, 0.32, 30.94], [-6.48, 0.29, 31.0], [-1.58, 0.29, 31.03], [-2.47, 6.38, 29.79], [-7.25, 6.41, 29.74], [0.02, 6.41, 29.79], [-4.84, 6.36, 29.95], [-9.03, 2.33, 41.09], [-4.12, 2.33, 41.09], [-6.57, 2.33, 41.09], [-1.66, 6.37, 41.09], [-2.48, 4.35, 39.98], [-7.39, 4.35, 39.98], [-0.02, 4.35, 39.98], [-4.94, 4.35, 39.98], [-5.75, 2.33, 38.86], [-0.84, 6.37, 38.86], [-3.3, 2.33, 38.86], [-8.21, 2.33, 38.86], [-9.03, 4.35, 37.75], [-4.12, 4.35, 37.75], [-6.57, 4.35, 37.75], [-1.66, 4.35, 37.75], [-2.48, 2.33, 36.64], [-7.39, 2.33, 36.64], [-0.02, 2.33, 36.64], [-4.94, 2.33, 36.64], [-5.75, 4.35, 35.53], [-0.84, 4.35, 35.53], [-3.3, 4.35, 35.53], [-8.21, 4.35, 35.53], [-9.02, 2.33, 34.4], [-4.13, 2.33, 34.45], [-6.58, 2.34, 34.43], [-1.66, 2.33, 34.43], [-2.45, 4.37, 33.29], [-7.35, 4.36, 33.25], [0.01, 4.36, 33.28], [-4.9, 4.36, 33.28], [-5.73, 2.35, 32.24], [-0.84, 2.34, 32.24], [-3.28, 2.34, 32.25], [-8.18, 2.35, 32.2], [-9.0, 4.36, 31.03], [-4.0, 4.35, 31.03], [-6.51, 4.36, 30.9], [-1.61, 4.35, 31.01], [-2.55, 2.25, 30.08], [-7.34, 2.26, 30.04], [-0.05, 2.3, 30.07], [-4.96, 2.33, 30.14]], "largest_force_eV_per_A": 0.069}, "run_times": ["structure search with the learned potential PET-MAD and D3 (148 atoms): 215 s on 16 vCPUs (AMD EPYC).", "r²SCAN+rVV10 potentials and edges of a bulk crystal in our DFT code (12 atoms): 6 s on 16 vCPUs (AMD EPYC).", "HSE06 band edges of a bulk crystal in our DFT code (12 atoms): 9 s on 16 vCPUs (AMD EPYC).", "r²SCAN+rVV10 relaxation of a slab in our DFT code, 3 runs (60 to 148 atoms): 27 to 1,946 s each on 16 vCPUs (Intel Xeon).", "r²SCAN+rVV10 single point of a slab in our DFT code (148 atoms): 674 s on 60 vCPUs (Intel Xeon).", "r²SCAN+rVV10 single point of a slab in our DFT code, 2 runs (60 to 88 atoms): 75 to 378 s each on 16 vCPUs (Intel Xeon)."]}